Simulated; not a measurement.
{"formula": "KCmTe2", "space_group": "R-3m", "property": "magnetic ground state among collinear orders", "method": {"name": "r²SCAN+rVV10", "program": "dft", "known_error": "On compounds of Ce, Yb and the actinides in our tests, it told rightly whether a magnet has a net moment or is an antiferromagnet in 29 of 41, and gave moments to 30 of 43 that have no magnetic order."}, "notes": ["The moments are spins alone, and a site's is that within a sphere whose radius is about 0.4 of its atom's shortest bond.", "The values with spin–orbit coupling rest on a further run, with no atom moved and the spins started along c. All the others leave it out.", "Nearly all the compounds of Cm from which the hull is built are copies of like elements' compounds, so a missing competing phase is likelier than usual.", "The gap in r²SCAN+rVV10 is typically 20 to 30% too narrow, by our tests.", "With spin–orbit coupling a gap in r²SCAN+rVV10 is usually too narrow, so it needn't be nearer the real one than the gap without.", "The nearest spins form triangles, whose three spins can't all be opposed. So a non-collinear order, which this search leaves out, may be lower."], "caution": "Some of these results are doubtful; see the notes after them.", "values": {"magnetic_order": "antiferromagnetic", "kind_of_order_is_decided_in_this_method": true, "net_moment_μB_per_formula_unit": 0.0, "site_moments_μB": {"Cm": [6.85, -6.85]}, "with_spin_orbit": {"sizes_of_spin_moments_μB": {"Cm": 6.69}}, "without_it_on_the_same_k_points": {"sizes_of_spin_moments_μB": {"Cm": 6.85}}, "list_of_orders": [{"order": "the ground state's order (spins opposed in 2/3 of the Cm–Cm pairs at 4.54 Å and 2/3 at 8.52 Å)", "energy_meV_per_magnetic_atom": -4.2}, {"order": "spins opposed in 2/3 of the Cm–Cm pairs at 4.54 Å and 1/3 at 8.52 Å", "energy_meV_per_magnetic_atom": -4.2}, {"order": "spins opposed in none of the Cm–Cm pairs at 4.54 Å and all at 8.52 Å", "energy_meV_per_magnetic_atom": -0.1}, {"order": "parallel spins", "energy_meV_per_magnetic_atom": 0}]}, "structure": {"cell": {"a": 4.539, "c": 24.292}, "sites": [["K", "3a", 0, 0, 0], ["Cm", "3b", 0, 0, 0.5], ["Te", "6c", 0, 0, 0.2384]], "relaxed_in": "r²SCAN+rVV10", "starting_structure": "a guess, made by putting other elements into another crystal's structure, with its cell estimated from like compounds, by learned potentials and a fit to DFT's volumes"}, "ground_state": {"method": "r²SCAN+rVV10", "program": "dft", "energy_above_hull_meV_per_atom": 0}, "notes_on_the_results": {"notes": ["By their coarse meshes of k-points, the list's energies can be several meV off.", "Spins are opposed in 2/3 of the Cm–Cm pairs at 4.54 Å. The spins form alternating (012) layers, 3.7 Å apart.", "This is the lowest state found from four collinear starts. The list's distances and energies, per Cm, are from rougher runs with fewer k-points, on the structure relaxed from parallel spins. With the two compared states relaxed and with the full k-points, this state lies 4.2 meV per Cm below parallel spins."]}}